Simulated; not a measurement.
{"material": "F-43m ZnTe(110) on F-43m SiGe(110)", "family": "junctions of semiconductors and insulators", "design": {"substrate": "SiGe", "film": "ZnTe", "fit": 1}, "method": "One abrupt interface between two stoichiometric slabs in vacuum, at 0 K, with the film strained to the substrate. Indices are on the axes of each space group's standard setting. Each crystal was relaxed beforehand in r²SCAN+rVV10 in VASP. The learned potential PET-MAD ranked its faces and endings, and with D3 chose the arrangement, and but for magnetic metals and some other magnets set the film's thinning and inner displacements and each slab's far face, which DFT holds as they are. r²SCAN+rVV10 in our DFT code (PAW, 480 eV, dipole correction) relaxed up to 6 Å on each side of the interface, and the same atoms of each slab alone, for up to three pairs of endings. The values are those of the pair with the highest work of separation less the cost of its two cuts, which is the potential's less what the bare slabs gain in DFT. Band edges are those of the unstrained bulk crystals in HSE06, plus any spin–orbit shift from r²SCAN in VASP, lined up by the atoms' potentials in each slab's middle, and followed to the interface along any field there.", "check_against_measurements": {"summary": "The valence offsets were compared with published measurements on 103 pairs, whatever face was measured, and the conduction offsets on 40, many of them derived from measured gaps. They were 0.91 and 0.93 eV off (root mean square). Half of the valence offsets were within 0.38 eV, but 19 missed by over 1 eV, and the worst by 3.9 eV. Sorted afterwards, those with a face that is said to be made neutral by a partly filled plane, or with a warning of a field, did no better than predicting no change, and those with a gap of over 6 eV were about 1.2 eV off. The work and the dipole are unchecked. About a fifth of the library was added after this comparison: most of its magnets, ordered alloys and semimetals, every crystal of over 24 atoms, and those with Pr, Nd or a noble gas.", "properties": {"valence offset": {"bar": "missed, with a mean error in a change of 0.92 eV, against a bar of 0.35 and 1.76 for predicting no change", "least_change_taken_as_resolved": "0.95 eV"}, "conduction offset": {"bar": "missed, with a mean error in a change of 0.70 eV, against a bar of 0.35 and 1.42 for predicting no change", "least_change_taken_as_resolved": "0.95 eV"}}}, "known_limit": "Our DFT code often warns that a k-mesh, which is shifted off Γ, lacks the crystal's symmetry. For 107 bulk crystals with that warning, the HSE06 gaps were within 0.1 eV of VASP's. Its effect on the slabs is untested.", "warnings": ["Nothing tests how far the two crystals would react in time, or whether this interface could be grown. Other faces, endings or oxygen contents can give very different values."], "caution": "Some of these results are doubtful; see the notes after them.", "substrate": {"formula": "SiGe", "space_group": "F-43m", "lattice_lengths_A": [5.53, 5.53, 5.53], "face": "(110)", "cells_in_the_ending": 1, "outer_planes_before_relaxing": "SiGe, SiGe at 2.0 Å", "on_the_relaxed_bare_face": "each element's outermost atom lies at a depth of 0.0 Å for Ge and 0.8 Å for Si", "hse06_gap_eV": 1.01, "r2scan_rvv10_gap_without_spin_orbit_coupling_eV": 0.72, "spin_orbit_coupling_included": true, "bare_ionisation_energy_eV": 5.16, "bare_electron_affinity_eV": 4.15}, "film": {"formula": "ZnTe", "space_group": "F-43m", "lattice_lengths_A": [6.085, 6.085, 6.085], "face": "(110)", "cells_in_the_ending": 1, "outer_planes_before_relaxing": "ZnTe, ZnTe at 2.2 Å", "on_the_relaxed_bare_face": "each element's outermost atom lies at a depth of 0.0 Å for Te and 0.7 Å for Zn", "note": "The lattice lengths are the unstrained crystal's, and the bare levels the strained film's.", "hse06_gap_eV": 2.03, "r2scan_rvv10_gap_without_spin_orbit_coupling_eV": 1.83, "spin_orbit_coupling_included": true, "bare_ionisation_energy_eV": 5.39, "bare_electron_affinity_eV": 3.35}, "fit": "3 cells of ZnTe(110) on 4 of SiGe(110), with [1-1-2] along [1-10], in 86.5 Å² and 158 atoms; the film is strained by +4.9% and +4.9% in the plane and −2.7% along its normal", "values": {"valence_offset_eV": -0.8, "conduction_offset_eV": 0.22, "work_of_separation_J_per_m2": 1.14, "shortest_distance_across_A": 2.36, "interface_dipole_eV": -0.57, "alignment": "straddling (type I), with the lower conduction edge in SiGe and the higher valence edge in SiGe"}, "standard_errors": {}, "definitions": {"valence_offset_eV": "The film's valence edge less the substrate's.", "conduction_offset_eV": "The film's conduction edge less the substrate's.", "work_of_separation_J_per_m2": "The energy to part the interface into two relaxed slabs, with the film still strained.", "shortest_distance_across_A": "The shortest distance between an atom of the substrate and one of the film.", "interface_dipole_eV": "How far joining raises the film's levels against the substrate's, from where a common vacuum level puts them."}, "search": ["the learned potential PET-MAD, with D3's dispersion, relaxed 32 placings, and has a work of separation of 1.12 J/m² for this one", "SiGe ends, before relaxing and in one cell of its face, in SiGe, SiGe at 2.0 Å", "ZnTe ends, before relaxing and in one cell of its face, in ZnTe, ZnTe at 2.2 Å", "the far face of SiGe, away from the interface, is capped with hydrogen, which the count of atoms includes"], "other_endings": [], "bonding": "shortest distance across 2.36 Å (Zn–Ge, the film's atom first); contacts within 1.17 times their covalent radii and 0.7 Å of both atoms' shortest: Zn–Ge 2.3 per nm² at 2.36–2.47 Å, Zn–Si 2.3 per nm² at 2.36–2.40 Å, Te–Si 2.3 per nm² at 2.53–2.72 Å, Te–Ge 2.3 per nm² at 2.67–2.76 Å", "structure": {"cell_A": [[7.821, 0.0, 0.0], [0.0, 11.061, 0.0], [0.0, 0.0, 56.0]], "symbols": "Ge Si Ge Si Ge Si Ge Si Ge Si Ge Si Ge Si Ge Si Ge Si Ge Si Ge Si Ge Si H H Ge Si Ge Si Ge Si Ge Si Ge Si Ge Si Ge Si Ge Si Ge Si Ge Si Ge Si Ge Si H H Ge Si Ge Si Ge Si Ge Si Ge Si Ge Si Ge Si Ge Si Ge Si Ge Si Ge Si Ge Si H H Ge Si Ge Si Ge Si Ge Si Ge Si Ge Si Ge Si Ge Si Ge Si Ge Si Ge Si Ge Si H H Zn Te Zn Te Zn Te Zn Te Zn Te Zn Te Zn Te Zn Te Zn Te Zn Te Zn Te Zn Te Zn Te Zn Te Zn Te Zn Te Zn Te Zn Te Zn Te Zn Te Zn Te Zn Te Zn Te Zn Te Zn Te Zn Te Zn Te", "substrate_atoms": 104, "positions_from_the_learned_potential_A": [[1.96, 2.75, 8.42], [3.92, 1.4, 8.41], [0.01, 0.0, 10.34], [1.96, 4.15, 10.34], [1.96, 2.77, 12.3], [0.0, 1.38, 12.29], [0.0, 0.0, 14.25], [1.96, 4.15, 14.25], [1.96, 2.77, 16.2], [0.0, 1.38, 16.2], [0.0, 5.53, 18.16], [1.96, 4.15, 18.16], [1.96, 2.77, 20.11], [0.0, 1.38, 20.11], [0.0, 0.0, 22.07], [1.96, 4.15, 22.07], [1.96, 2.77, 24.03], [0.0, 1.38, 24.03], [0.03, 10.99, 25.94], [1.92, 4.2, 25.96], [1.96, 2.79, 27.86], [0.0, 1.37, 27.82], [7.52, 0.08, 29.82], [2.11, 3.9, 29.99], [1.96, 3.64, 7.17], [3.92, 0.52, 7.2], [1.96, 8.28, 8.42], [3.92, 6.93, 8.41], [0.01, 5.53, 10.34], [1.96, 9.68, 10.34], [1.96, 8.3, 12.3], [0.0, 6.91, 12.29], [0.0, 5.53, 14.25], [1.96, 9.68, 14.25], [1.96, 8.3, 16.2], [0.0, 6.91, 16.2], [0.0, 11.06, 18.16], [1.96, 9.68, 18.16], [1.96, 8.3, 20.11], [0.0, 6.91, 20.11], [0.0, 5.53, 22.07], [1.96, 9.68, 22.07], [1.96, 8.3, 24.03], [0.0, 6.91, 24.03], [7.81, 5.6, 26.02], [1.98, 9.59, 26.04], [1.93, 8.3, 28.12], [7.81, 6.91, 28.06], [0.19, 5.39, 29.92], [1.83, 9.99, 29.91], [1.96, 9.17, 7.17], [3.92, 6.05, 7.2], [5.87, 2.75, 8.42], [0.01, 1.4, 8.41], [3.92, 0.0, 10.34], [5.87, 4.15, 10.34], [5.87, 2.77, 12.3], [3.91, 1.38, 12.29], [3.91, 0.0, 14.25], [5.87, 4.15, 14.25], [5.87, 2.77, 16.2], [3.91, 1.38, 16.2], [3.91, 5.53, 18.16], [5.87, 4.15, 18.16], [5.87, 2.77, 20.11], [3.91, 1.38, 20.11], [3.91, 0.0, 22.07], [5.87, 4.15, 22.07], [5.87, 2.77, 24.03], [3.91, 1.38, 24.03], [3.92, 11.0, 25.93], [5.85, 4.22, 25.94], [5.87, 2.68, 27.74], [3.87, 1.4, 27.78], [3.75, 0.35, 29.85], [6.17, 3.87, 29.75], [5.87, 3.64, 7.17], [0.01, 0.52, 7.2], [5.87, 8.28, 8.42], [0.01, 6.93, 8.41], [3.92, 5.53, 10.34], [5.87, 9.68, 10.34], [5.87, 8.3, 12.3], [3.91, 6.91, 12.29], [3.91, 5.53, 14.25], [5.87, 9.68, 14.25], [5.87, 8.3, 16.2], [3.91, 6.91, 16.2], [3.91, 11.06, 18.16], [5.87, 9.68, 18.16], [5.87, 8.3, 20.11], [3.91, 6.91, 20.11], [3.91, 5.53, 22.07], [5.87, 9.68, 22.07], [5.87, 8.3, 24.03], [3.91, 6.91, 24.03], [3.88, 5.58, 26.03], [5.88, 9.63, 26.01], [5.84, 8.35, 28.06], [3.94, 6.9, 28.08], [4.12, 5.2, 29.84], [5.55, 9.79, 30.01], [5.87, 9.17, 7.17], [0.01, 6.05, 7.2], [4.21, 8.43, 48.15], [1.94, 9.59, 48.83], [0.68, 8.7, 46.69], [5.96, 9.67, 46.65], [1.99, 1.33, 44.54], [2.03, 9.66, 44.56], [0.69, 8.71, 42.47], [5.95, 9.67, 42.46], [4.6, 8.71, 40.37], [2.04, 9.67, 40.37], [0.69, 8.71, 38.28], [5.95, 9.67, 38.28], [4.6, 8.74, 36.23], [2.08, 9.7, 36.22], [0.64, 8.64, 34.27], [6.01, 9.71, 34.18], [4.78, 8.82, 32.04], [2.21, 9.49, 32.35], [6.81, 4.74, 48.15], [4.55, 5.9, 48.83], [3.29, 5.02, 46.69], [0.74, 5.98, 46.65], [4.59, 8.71, 44.54], [4.64, 5.98, 44.56], [3.3, 5.03, 42.47], [0.74, 5.98, 42.46], [7.21, 5.03, 40.37], [4.65, 5.98, 40.37], [3.3, 5.03, 38.28], [0.74, 5.98, 38.28], [7.15, 4.96, 36.28], [4.67, 6.01, 36.21], [3.28, 4.96, 34.24], [0.76, 5.96, 34.29], [7.28, 5.93, 32.09], [4.64, 6.16, 32.26], [1.6, 1.06, 48.15], [7.16, 2.22, 48.83], [5.89, 1.33, 46.69], [3.35, 2.3, 46.65], [7.2, 5.02, 44.54], [7.25, 2.29, 44.56], [5.9, 1.34, 42.47], [3.35, 2.3, 42.46], [1.99, 1.34, 40.37], [7.26, 2.3, 40.37], [5.9, 1.34, 38.28], [3.35, 2.3, 38.28], [1.98, 1.35, 36.17], [7.24, 2.28, 36.09], [5.85, 1.34, 33.99], [3.35, 2.32, 34.0], [2.88, 2.09, 31.39], [7.06, 2.11, 31.59]], "relaxed_positions_A": [[1.96, 2.75, 8.42], [3.92, 1.4, 8.41], [0.01, 0.0, 10.34], [1.96, 4.15, 10.34], [1.96, 2.77, 12.3], [0.0, 1.38, 12.29], [0.0, 0.0, 14.25], [1.96, 4.15, 14.25], [1.96, 2.77, 16.2], [0.0, 1.38, 16.2], [0.0, 5.53, 18.16], [1.96, 4.15, 18.16], [1.96, 2.77, 20.11], [0.0, 1.38, 20.11], [0.0, 0.0, 22.07], [1.96, 4.15, 22.07], [1.96, 2.77, 24.03], [0.0, 1.38, 24.03], [0.03, 10.98, 25.94], [1.92, 4.19, 25.96], [1.96, 2.79, 27.87], [0.0, 1.37, 27.82], [7.52, 0.07, 29.82], [2.1, 3.91, 30.0], [1.96, 3.64, 7.17], [3.92, 0.52, 7.2], [1.96, 8.28, 8.42], [3.92, 6.93, 8.41], [0.01, 5.53, 10.34], [1.96, 9.68, 10.34], [1.96, 8.3, 12.3], [0.0, 6.91, 12.29], [0.0, 5.53, 14.25], [1.96, 9.68, 14.25], [1.96, 8.3, 16.2], [0.0, 6.91, 16.2], [0.0, 11.06, 18.16], [1.96, 9.68, 18.16], [1.96, 8.3, 20.11], [0.0, 6.91, 20.11], [0.0, 5.53, 22.07], [1.96, 9.68, 22.07], [1.96, 8.3, 24.03], [0.0, 6.91, 24.03], [7.81, 5.6, 26.02], [1.98, 9.6, 26.04], [1.94, 8.3, 28.12], [7.81, 6.91, 28.05], [0.18, 5.39, 29.92], [1.84, 9.99, 29.92], [1.96, 9.17, 7.17], [3.92, 6.05, 7.2], [5.87, 2.75, 8.42], [0.01, 1.4, 8.41], [3.92, 0.0, 10.34], [5.87, 4.15, 10.34], [5.87, 2.77, 12.3], [3.91, 1.38, 12.29], [3.91, 0.0, 14.25], [5.87, 4.15, 14.25], [5.87, 2.77, 16.2], [3.91, 1.38, 16.2], [3.91, 5.53, 18.16], [5.87, 4.15, 18.16], [5.87, 2.77, 20.11], [3.91, 1.38, 20.11], [3.91, 0.0, 22.07], [5.87, 4.15, 22.07], [5.87, 2.77, 24.03], [3.91, 1.38, 24.03], [3.92, 11.0, 25.93], [5.86, 4.22, 25.94], [5.87, 2.68, 27.74], [3.87, 1.4, 27.78], [3.78, 0.35, 29.88], [6.16, 3.89, 29.73], [5.87, 3.64, 7.17], [0.01, 0.52, 7.2], [5.87, 8.28, 8.42], [0.01, 6.93, 8.41], [3.92, 5.53, 10.34], [5.87, 9.68, 10.34], [5.87, 8.3, 12.3], [3.91, 6.91, 12.29], [3.91, 5.53, 14.25], [5.87, 9.68, 14.25], [5.87, 8.3, 16.2], [3.91, 6.91, 16.2], [3.91, 11.06, 18.16], [5.87, 9.68, 18.16], [5.87, 8.3, 20.11], [3.91, 6.91, 20.11], [3.91, 5.53, 22.07], [5.87, 9.68, 22.07], [5.87, 8.3, 24.03], [3.91, 6.91, 24.03], [3.88, 5.57, 26.02], [5.88, 9.63, 26.01], [5.85, 8.35, 28.06], [3.95, 6.9, 28.06], [4.11, 5.2, 29.83], [5.56, 9.78, 30.01], [5.87, 9.17, 7.17], [0.01, 6.05, 7.2], [4.21, 8.43, 48.15], [1.95, 9.6, 48.83], [0.69, 8.71, 46.69], [5.96, 9.67, 46.65], [1.99, 1.34, 44.54], [2.04, 9.67, 44.56], [0.7, 8.72, 42.46], [5.96, 9.67, 42.46], [4.61, 8.72, 40.37], [2.05, 9.67, 40.37], [0.7, 8.72, 38.28], [5.96, 9.67, 38.27], [4.6, 8.75, 36.2], [2.07, 9.7, 36.23], [0.65, 8.64, 34.24], [6.03, 9.71, 34.19], [4.81, 8.82, 32.03], [2.24, 9.52, 32.37], [6.82, 4.75, 48.15], [4.56, 5.91, 48.83], [3.29, 5.02, 46.69], [0.75, 5.99, 46.65], [4.6, 8.71, 44.54], [4.65, 5.98, 44.56], [3.3, 5.03, 42.46], [0.75, 5.99, 42.46], [7.21, 5.03, 40.37], [4.66, 5.99, 40.37], [3.3, 5.03, 38.28], [0.75, 5.99, 38.27], [7.15, 4.96, 36.26], [4.66, 6.01, 36.22], [3.28, 4.96, 34.21], [0.77, 5.97, 34.3], [7.27, 5.94, 32.1], [4.64, 6.17, 32.26], [1.61, 1.06, 48.15], [7.16, 2.22, 48.83], [5.9, 1.33, 46.69], [3.35, 2.3, 46.65], [7.21, 5.02, 44.54], [7.25, 2.29, 44.56], [5.91, 1.34, 42.46], [3.35, 2.3, 42.46], [2.0, 1.34, 40.37], [7.26, 2.3, 40.37], [5.91, 1.34, 38.28], [3.35, 2.3, 38.27], [1.98, 1.36, 36.15], [7.23, 2.27, 36.1], [5.83, 1.35, 33.95], [3.33, 2.32, 34.0], [2.88, 2.1, 31.37], [7.04, 2.13, 31.6]], "largest_force_eV_per_A": 0.022}, "notes_on_the_results": {"warnings": ["Alone, the slab of SiGe has states deep in its gap, as a face that isn't fully reconstructed does. Its bare levels, the dipole and the work may therefore be far from a real surface's, and so may the line-up where the crystals hardly bond.", "The joined cell has rearranged, moving an atom of Zn in ZnTe by 1.3 Å, and another search could end elsewhere.", "The crystals have begun to react or mix, and the values include that. These atoms have lost at least half of their shortest bonds to their own crystal, and are bonded to the other: 1 Zn of ZnTe (from Te to Si) and 1 Te of ZnTe (from Zn to Si)."]}, "run_times": ["structure search with the learned potential PET-MAD and D3 (158 atoms): 201 s on 16 vCPUs (Intel Xeon).", "r²SCAN+rVV10 potentials and edges of a bulk crystal in our DFT code, 2 runs (2 atoms): 3 to 4 s each on 16 vCPUs (AMD EPYC).", "HSE06 band edges of a bulk crystal in our DFT code, 2 runs (2 atoms): 4 to 26 s each on 16 vCPUs (AMD EPYC, Intel Xeon).", "r²SCAN+rVV10 relaxation of a slab in our DFT code, 3 runs (54 to 158 atoms): 27 to 218 s each on 16 vCPUs (AMD EPYC).", "r²SCAN+rVV10 single point of a slab in our DFT code, 3 runs (54 to 158 atoms): 46 to 226 s each on 16 vCPUs (AMD EPYC)."]}